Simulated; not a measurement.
{"reaction": "Cu(P(CH3)3)Cp + HCOOH → Cu(P(CH3)3)(HCOO) + CpH", "what": "Protolysis in the gas: the HCOO of HCOOH takes the place of Cp on Cu, and that leaves with its H.", "abbreviations": {"CpH": "cyclopentadiene, C5H6", "Cp": "cyclopentadienyl, C5H5", "HCOO": "formate"}, "about": "One reaction of two uncharged molecules in the gas. The first is a precursor for atomic layer or chemical vapour deposition, a fragment of one or the product of its earlier exchanges, and the other a co-reactant, etchant, by-product or radical that it may meet. Such reactions run where doses overlap, and are only analogues of those on a surface. The reaction was listed by rule, so the same pair may react faster in another way, and its molecules may never have been made. Each is taken as a monomer, though some, such as BH3 and many of Al's, dimerise. Formulas show which atoms are joined, and no multiple bonds.", "method": {"program": "PySCF 2.15.1, in Gaussian basis sets with density fitting. Elements beyond Kr have scalar-relativistic core potentials, and lighter ones no relativity.", "search": "The learned potential OrbMol-v2 searched each molecule's shapes, conformers and spins. It sought the path from random guesses with the bonds half made, and by drawing the free molecules together, and followed each saddle down on both sides. Isomers of one complex are taken to interconvert freely.", "structures": "The lowest few forms of each molecule and the lowest path's saddles were relaxed in ωB97X-D3(BJ), in def2-TZVP with def2-SVP on C and H. So were that path's intermediates, and the reactants' complex and the deepest one where the potential binds them by over 34 kJ/mol, in one whole spin. That functional also gave the harmonic vibrations (by finite differences), the dipoles, the Mayer bond orders and the Hirshfeld charges, whose free atoms are spherical, spin-restricted Hartree–Fock ones.", "energies": "Single points on those structures in def2-TZVPD, with no counterpoise correction. ωB97M-V is the main method, and each molecule has the spin that is lowest in it. Open shells are unrestricted, and so is a singlet saddle, pair's complex or molecule with a partly filled d shell, where ωB97X-D3(BJ) finds that lower. Those states were tested for stability only in that functional, from which the others start. The d⁰ molecules of Cr, Ru and Os were tested too, unless a doubt says otherwise, but are taken as open shells only where all four functionals prefer that by 8 kJ/mol or more, since exact exchange favours it. Other singlet molecules are restricted and untested. r²SCAN has no exact exchange, and usually puts barriers too low. Spin–orbit coupling is left out, but for the levels of free O, OH and halogen atoms, which are from separate first-order PBE0 runs in our DFT code.", "thermal_terms": "Ideal gases at 1 bar, of rigid rotors with unscaled harmonic vibrations, each in one conformer. The entropy of modes under about 100 cm⁻¹ is damped by Grimme's formula. All the methods share these terms.", "rates": "Transition-state theory from the free reactants over each saddle, with Eckart's tunnelling. That is in series with their meeting, as hard spheres 5 Å across, and with the products' parting, by detailed balance with such a meeting (or for a single product, with its falling apart at kT/h). They're forward rates, in the limit of high pressure, with any complex in a steady state. An error of 10 kJ/mol changes one eightfold at 300 °C. The shared entropies' error can be tenfold too, and isn't in the spread."}, "known_errors": ["Against measurements on small molecules, ωB97M-V missed three of our five marks. Its reaction enthalpies are off by 7 kJ/mol on average (8%) in 27 cases with no transition metal, which passed, and by 20 (24%) in 14 with one, which missed. Its 16 rates of abstraction are off threefold on average, which passed. Its 12 other rates are off twentyfold, and their changes between like cases by 106%, which missed. The worst are its only two of transition metals: Ti(NMe2)4 with NH3 is ten million times too slow, for no known reason, and Fe(CO)4 with H2, which changes spin, 20,000 times too fast. Its 20 activation energies are off by 7 kJ/mol (42%), which missed. In that order CCSD(T), which lacks that Ti case, is off by 6%, 16%, elevenfold, eightfold and 21%. Four more cases have no calculated rate. Nearly all the rates are of silanes and germanes, and none is of Mo, W, Ru, Rh or Ir, nor of an exchange between centres, a silylation, an addition to an oxo or a transfer of O.", "In 47 random cases with a rate, most of them small, a separate search from other random starts gave one over ten times higher in 1 (2%), by 300,000 times, and over ten times lower in 2.", "DFT refines only the potential's lowest saddle for a stage, unless that fails. "], "molecules": {"Cu(P(CH3)3)Cp": {"spin": "singlet", "reacting_bonds": ["Cu–C 2.22 Å, order 0.27; summed over that group's 5 donor atoms, 1.34"], "charges_e": ["Cu +0.28"], "dipole_D": 5.79, "symmetry_number": 1}, "HCOOH": {"spin": "singlet", "reacting_bonds": ["H–O 0.97 Å, order 0.95"], "dipole_D": 1.52, "symmetry_number": 1}, "Cu(P(CH3)3)(HCOO)": {"spin": "singlet", "reacting_bonds": ["Cu–O 1.97 Å, order 0.55; summed over that group's 2 donor atoms, 0.78"], "charges_e": ["Cu +0.29"], "dipole_D": 7.27, "symmetry_number": 1}, "CpH": {"spin": "singlet", "reacting_bonds": ["H–C 1.11 Å, order 0.92"], "dipole_D": 0.49, "symmetry_number": 2}}, "reaction_enthalpy_at_298_K_kJ_mol": {"ωB97M-V": 4.6, "PW6B95-D3(BJ)": 9.0, "PBE0-D3(BJ)": 7.8, "r²SCAN-D4": 11.1, "range": "6.5 kJ/mol, 80% of their mean size", "signs": "agree"}, "of_which_zero_point_kJ_mol": -1.6, "reaction_entropy_at_298_K_J_mol_K": 21.2, "ωB97M-V_reaction_free_energy_at_1_bar_kJ_mol": {"100 °C": -3.2, "200 °C": -5.1, "300 °C": -6.9, "400 °C": -8.7}, "paths": [{"whole_spin": "singlet", "tries": 176, "path": "The lowest found. A lower one may exist.", "stages": [{"saddle_between": "the reactants' complex and the products' complex, by descents on the potential, whose saddle is like this one", "imaginary_mode_cm-1": "1278i", "enthalpy_over_the_free_reactants_at_298_K_kJ_mol": {"ωB97M-V": 21.7, "PW6B95-D3(BJ)": 23.5, "PBE0-D3(BJ)": 5.0, "r²SCAN-D4": 0.7, "range": "22.8 kJ/mol, 179% of their mean size", "signs": "too near zero to tell"}, "of_which_zero_point_kJ_mol": -13.0, "entropy_at_298_K_J_mol_K": -146.9, "parting": ["Cu–C 2.22 Å, order 0.28; summed over that group's 5 donor atoms, 0.70", "H–O 1.27 Å, order 0.41"], "forming": ["Cu–O 2.05 Å, order 0.34", "H–C 1.37 Å, order 0.48"], "charge_on_the_first_reactants_atoms_e": 0.22, "structure_Å": "Cu 0.00 0.00 0.00; C 2.16 2.49 -1.23; H 2.41 3.12 -2.10; H 1.88 3.14 -0.39; H 3.05 1.91 -0.93; P 0.79 1.35 -1.59; C -0.50 2.46 -2.24; H -0.84 3.13 -1.44; H -1.36 1.85 -2.55; H -0.14 3.06 -3.09; C 1.37 0.50 -3.10; H 1.66 1.22 -3.88; H 0.56 -0.14 -3.47; H 2.23 -0.14 -2.85; C -0.50 -0.38 2.76; H -1.15 0.25 3.36; C 0.67 0.03 2.13; H 1.12 1.03 2.21; C 1.25 -1.12 1.46; H 2.21 -1.14 0.94; C 0.42 -2.21 1.69; H 0.59 -3.23 1.32; C -0.72 -1.78 2.47; H -1.26 -2.45 3.14; O -1.85 -0.49 -0.73; C -2.76 -1.20 -0.27; H -3.68 -1.31 -0.88; O -2.77 -1.84 0.83; H -1.73 -1.74 1.55"}], "lowest_complexes_found": [{"what": "the products' complex", "enthalpy_over_the_free_reactants_at_298_K_kJ_mol": {"ωB97M-V": -45.6, "PW6B95-D3(BJ)": -37.9, "PBE0-D3(BJ)": -48.4, "r²SCAN-D4": -57.8, "range": "19.9 kJ/mol, 42% of their mean size", "signs": "agree"}, "entropy_at_298_K_J_mol_K": -161.2, "parting": ["Cu–C 2.11 Å, order 0.44; summed over that group's 5 donor atoms, 0.91", "H–O 2.54 Å, order 0.00"], "forming": ["Cu–O 1.95 Å, order 0.52; summed over that group's 2 donor atoms, 0.57", "H–C 1.10 Å, order 0.91"], "charge_on_the_first_reactants_atoms_e": 0.46}, {"what": "the reactants' complex", "enthalpy_over_the_free_reactants_at_298_K_kJ_mol": {"ωB97M-V": -33.4, "PW6B95-D3(BJ)": -32.5, "PBE0-D3(BJ)": -34.9, "r²SCAN-D4": -34.7, "range": "2.4 kJ/mol, 7% of their mean size", "signs": "agree"}, "entropy_at_298_K_J_mol_K": -153.5, "parting": ["Cu–C 2.21 Å, order 0.29; summed over that group's 5 donor atoms, 1.35", "H–O 0.98 Å, order 0.88"], "forming": ["Cu–O 3.53 Å, order 0.00", "H–C 2.53 Å, order 0.05"], "charge_on_the_first_reactants_atoms_e": 0.02}]}], "rates": {"°C": [100, 200, 300, 400], "log10_rate_constant_cm3_per_molecule_and_s": {"ωB97M-V": [-16.8, -16.2, -15.8, -15.5], "PW6B95-D3(BJ)": [-17.1, -16.4, -16.0, -15.7], "PBE0-D3(BJ)": [-14.9, -14.7, -14.5, -14.4], "r²SCAN-D4": [-14.3, -14.2, -14.1, -14.0], "range": [2.8, 2.2, 1.9, 1.7]}, "ωB97M-V_log10_chance_per_collision": [-7.4, -6.8, -6.5, -6.2], "ωB97M-V_limited_at_300_°C_by": "a saddle", "ωB97M-V_tunnelling_factor_at_the_highest_saddle": [2.8, 2.0, 1.6, 1.4]}, "run_times": ["search over shapes, conformers and spins, with the learned potential OrbMol-v2, 4 runs (5 to 24 atoms): 20 to 81 s each on 4 vCPUs (AMD EPYC).", "ωB97X-D3(BJ) relaxations and vibrations, and single points in four functionals, in PySCF, 2 runs (18 to 24 atoms): 1,341 to 1,854 s each on 8 vCPUs (AMD EPYC).", "ωB97X-D3(BJ) relaxations and vibrations, and single points in four functionals, in PySCF, 2 runs (5 to 11 atoms): 63 to 154 s each on 4 vCPUs (AMD EPYC).", "search for a reaction's path, with the learned potential OrbMol-v2, 2 runs (29 atoms): 1,391 to 2,322 s each on 16 vCPUs (AMD EPYC).", "ωB97X-D3(BJ) saddle search and vibrations, and single points in four functionals, in PySCF (29 atoms): 2,154 s on 16 vCPUs (AMD EPYC).", "ωB97X-D3(BJ) relaxation of a complex, its vibrations, and single points in four functionals, in PySCF, 2 runs (29 atoms): 3,550 to 4,737 s each on 16 vCPUs (AMD EPYC)."]}